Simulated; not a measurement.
{"series": "Adsorption of compounds of Al on amorphous SiO₂ with 4.1 F per nm²", "what_changes": "the ligands", "about": "These values are gathered from the members' own records, and the series may have further members that aren't given here. A pair of members is compared in the methods that have both. The methods disagree on it if two put it in opposite orders, each by more than any stated margin, and it's otherwise too close to tell if one is within that margin. Signs are counted likewise. A percentage is null where the mean size is within the margin. Agreement between methods doesn't show that they're right.", "quantities": [{"quantity": "adsorption energy, in eV", "methods_and_checks": ["Plane-wave PAW DFT, with one adsorbate in a periodic slab's cell. A learned potential proposed the poses, r²SCAN+rVV10 relaxed the best, and the other functionals took its lowest structure, which they relaxed again on metals and left as it was elsewhere, so another form may be lower in them. Each value is for the lowest structure found in which the adsorbate stays whole, counted from the clean slab and the free adsorbate, and is negative for binding. A member that reacted in every start, or in effect in its lowest structure, is missing. Reactions weren't searched for and no barrier was calculated, so a member with no remark on a lower product may be only metastable too. Members can also differ in their cell, as each one's coverage shows, and unlike surfaces in their slab's thickness and in how fully they're ended."], "members": [{"member": "AlCl3", "note": "0.7 per nm²; Al bonded to the surface's O at 1.97 Å; counted from a metastable form of the clean slab; counted from the monomer, though its vapour can be largely dimers; its class is unchecked against measurements", "r²SCAN+rVV10": -0.89, "rev-vdW-DF2": -0.7, "RPBE-D3": -0.64, "HSE06-D3": -0.91, "ωB97M-V": -0.89}, {"member": "AlMe2Cl", "note": "0.7 per nm²; Al bonded to the surface's F at 2.13 Å, reaching below the outermost atoms; counted from a metastable form of the clean slab; counted from the monomer, though its vapour can be largely dimers; the search also met a lower product of a reaction, at -2.08 eV in r²SCAN+rVV10; its class is unchecked against measurements", "r²SCAN+rVV10": -0.71, "rev-vdW-DF2": -0.55, "RPBE-D3": -0.48, "HSE06-D3": -0.73, "ωB97M-V": -0.73}, {"member": "AlMe3", "note": "0.7 per nm²; Al partly bonded to the surface's F at 2.26 Å, reaching below the outermost atoms; counted from a metastable form of the clean slab; counted from the monomer, though its vapour can be largely dimers; the search also met a lower product of a reaction, at -2.20 eV in r²SCAN+rVV10; its class is unchecked against measurements", "r²SCAN+rVV10": -0.59, "rev-vdW-DF2": -0.47, "RPBE-D3": -0.43, "HSE06-D3": -0.63, "ωB97M-V": -0.61}], "agreement": {"margin": 0.05, "all methods": {"on_each_member's_sign": {"agree": 3, "disagree": 0}, "on_each_pair's_order": {"agree": 2, "disagree": 0, "too_close_to_tell": 1}}, "rev-vdW-DF2 against r²SCAN+rVV10": {"on_each_member's_sign": {"agree": 3, "disagree": 0}, "on_each_pair's_order": {"agree": 3, "disagree": 0}, "mean_difference": 0.157, "mean_absolute_difference_as_percent_of_the_mean_size": 21.5, "mean_absolute_difference_in_changes_between_members_as_percent_of_their_mean_size": 23.3}, "RPBE-D3 against r²SCAN+rVV10": {"on_each_member's_sign": {"agree": 3, "disagree": 0}, "on_each_pair's_order": {"agree": 2, "disagree": 0, "too_close_to_tell": 1}, "mean_difference": 0.213, "mean_absolute_difference_as_percent_of_the_mean_size": 29.2, "mean_absolute_difference_in_changes_between_members_as_percent_of_their_mean_size": 30.0}, "HSE06-D3 against r²SCAN+rVV10": {"on_each_member's_sign": {"agree": 3, "disagree": 0}, "on_each_pair's_order": {"agree": 3, "disagree": 0}, "mean_difference": -0.0267, "mean_absolute_difference_as_percent_of_the_mean_size": 3.7, "mean_absolute_difference_in_changes_between_members_as_percent_of_their_mean_size": 6.7}, "ωB97M-V against r²SCAN+rVV10": {"on_each_member's_sign": {"agree": 3, "disagree": 0}, "on_each_pair's_order": {"agree": 3, "disagree": 0}, "mean_difference": -0.0133, "mean_absolute_difference_as_percent_of_the_mean_size": 1.8, "mean_absolute_difference_in_changes_between_members_as_percent_of_their_mean_size": 6.7}}}]}